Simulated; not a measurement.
{"material": "C2/m As₂Te₃(100) on P2₁/m Bi₂In₄S₉(101)", "family": "junctions of semiconductors and insulators", "design": {"substrate": "Bi2In4S9", "film": "As2Te3", "fit": 1}, "method": "One abrupt interface between two stoichiometric slabs in vacuum, at 0 K, with the film strained to the substrate. Indices are on the axes of each space group's standard setting. Each crystal was relaxed beforehand in r²SCAN+rVV10 in VASP. The learned potential PET-MAD ranked its faces and endings, and with D3 chose the arrangement, and but for magnetic metals and some other magnets set the film's thinning and inner displacements and each slab's far face, which DFT holds as they are. r²SCAN+rVV10 in our DFT code (PAW, 480 eV, dipole correction) relaxed up to 6 Å on each side of the interface, and the same atoms of each slab alone, for up to three pairs of endings. The values are those of the pair with the highest work of separation less the cost of its two cuts, which is the potential's less what the bare slabs gain in DFT. Band edges are those of the unstrained bulk crystals in HSE06, plus any spin–orbit shift, lined up by the atoms' potentials in each slab's middle, and followed to the interface along any field there. The spin–orbit shifts of Bi₂In₄S₉ and As₂Te₃ are HSE06's own, on that build. They're how far the whole zone's edges move, against the mean potential, when the coupling is turned on.", "check_against_measurements": {"summary": "The valence offsets were compared with published measurements on 103 pairs, whatever face was measured, and the conduction offsets on 40, many of them derived from measured gaps. They were 0.91 and 0.93 eV off (root mean square). Half of the valence offsets were within 0.38 eV, but 19 missed by over 1 eV, and the worst by 3.9 eV. Sorted afterwards, those with a face that is said to be made neutral by a partly filled plane, or with a warning of a field, did no better than predicting no change, and those with a gap of over 6 eV were about 1.2 eV off. The work and the dipole are unchecked. About a fifth of the library was added after this comparison: most of its magnets, ordered alloys and semimetals, every crystal of over 24 atoms, and those with Pr, Nd or a noble gas.", "properties": {"valence offset": {"bar": "missed, with a mean error in a change of 0.92 eV, against a bar of 0.35 and 1.76 for predicting no change", "least_change_taken_as_resolved": "0.95 eV"}, "conduction offset": {"bar": "missed, with a mean error in a change of 0.70 eV, against a bar of 0.35 and 1.42 for predicting no change", "least_change_taken_as_resolved": "0.95 eV"}}}, "known_limit": "Our DFT code often warns that a k-mesh, which is shifted off Γ, lacks the crystal's symmetry. For 107 bulk crystals with that warning, the HSE06 gaps were within 0.1 eV of VASP's. Its effect on the slabs is untested.", "warnings": ["Only those faces of Bi₂In₄S₉ that have small cells were tried, so it may have one of lower energy.", "Nothing tests how far the two crystals would react in time, or whether this interface could be grown. Other faces, endings or oxygen contents can give very different values."], "caution": "Some of these results are doubtful; see the notes after them.", "substrate": {"formula": "Bi2In4S9", "space_group": "P2_1/m", "lattice_lengths_A": [11.127, 3.925, 16.244], "face": "(101)", "cells_in_the_ending": 1, "outer_planes_before_relaxing": "Bi, S at 1.3 Å, S₃ at 1.9 Å, InS at 2.1 Å", "on_the_relaxed_bare_face": "each element's outermost atom lies at a depth of 0.0 Å for Bi, 1.0 Å for S and 2.3 Å for In", "hse06_gap_eV": 2.17, "r2scan_rvv10_gap_without_spin_orbit_coupling_eV": 2.06, "spin_orbit_coupling_included": true, "bare_ionisation_energy_eV": 5.69, "bare_electron_affinity_eV": 3.52}, "film": {"formula": "As2Te3", "space_group": "C2/m", "lattice_lengths_A": [14.653, 4.022, 10.022], "face": "(100)", "cells_in_the_ending": 1, "outer_planes_before_relaxing": "Te, AsTe at 1.3 Å, AsTe at 2.6 Å", "on_the_relaxed_bare_face": "each element's outermost atom lies at a depth of 0.0 Å for Te and 1.2 Å for As", "note": "The lattice lengths are the unstrained crystal's, and the bare levels the strained film's.", "hse06_gap_eV": 0.58, "r2scan_rvv10_gap_without_spin_orbit_coupling_eV": 0.57, "spin_orbit_coupling_included": true, "bare_ionisation_energy_eV": 4.77, "bare_electron_affinity_eV": 4.19}, "fit": "2 cells of As₂Te₃(100) on 1 of Bi₂In₄S₉(101), with [010] along [010], in 79.9 Å² and 170 atoms; the film is strained by +1.6% and −2.4% in the plane and +0.7% along its normal", "values": {"valence_offset_eV": 0.98, "conduction_offset_eV": -0.61, "work_of_separation_J_per_m2": 0.39, "shortest_distance_across_A": 3.35, "interface_dipole_eV": 0.06, "alignment": "straddling (type I), with the lower conduction edge in As₂Te₃ and the higher valence edge in As₂Te₃"}, "standard_errors": {}, "definitions": {"valence_offset_eV": "The film's valence edge less the substrate's.", "conduction_offset_eV": "The film's conduction edge less the substrate's.", "work_of_separation_J_per_m2": "The energy to part the interface into two relaxed slabs, with the film still strained.", "shortest_distance_across_A": "The shortest distance between an atom of the substrate and one of the film.", "interface_dipole_eV": "How far joining raises the film's levels against the substrate's, from where a common vacuum level puts them."}, "search": ["the learned potential PET-MAD, with D3's dispersion, relaxed 32 placings, and has a work of separation of 0.40 J/m² for this one", "Bi₂In₄S₉ ends, before relaxing and in one cell of its face, in Bi, S at 1.3 Å, S₃ at 1.9 Å, InS at 2.1 Å", "As₂Te₃ ends, before relaxing and in one cell of its face, in Te, AsTe at 1.3 Å, AsTe at 2.6 Å"], "other_endings": [], "bonding": "shortest distance across 3.35 Å (Te–S, the film's atom first); contacts within 1.17 times their covalent radii and 0.7 Å of both atoms' shortest: none", "structure": {"cell_A": [[3.925, 0.0, 0.0], [0.0, 20.365, 0.0], [0.0, 0.0, 71.68]], "symbols": "Bi S S S S S In Bi In In S In S S S S S S In S In In Bi In S S S S S Bi Bi S S S S S In Bi In In S In S S S S S S In S In In Bi In S S S S S Bi Bi S S S S S In Bi In In S In S S S S S S In S In In Bi In S S S S S Bi Te As Te As Te Te As Te As Te Te As Te As Te Te As Te As Te Te As Te As Te Te As Te As Te Te As Te As Te Te As Te As Te Te As Te As Te Te As Te As Te Te As Te As Te Te As Te As Te Te As Te As Te Te As Te As Te Te As Te As Te Te As Te As Te", "substrate_atoms": 90, "positions_from_the_learned_potential_A": [[1.0, 9.02, 7.65], [2.97, 10.3, 8.74], [2.94, 0.69, 9.17], [2.94, 14.18, 9.25], [1.01, 7.14, 9.3], [0.97, 17.4, 9.4], [0.98, 19.78, 9.97], [0.98, 12.88, 10.57], [2.93, 16.35, 10.67], [2.96, 8.15, 10.91], [0.98, 3.59, 10.82], [2.94, 2.07, 11.47], [0.99, 9.54, 11.73], [0.98, 14.91, 12.13], [0.98, 0.34, 12.28], [2.95, 6.34, 12.63], [2.94, 12.1, 12.67], [2.94, 17.48, 12.93], [0.98, 4.58, 13.15], [2.94, 3.06, 13.91], [0.98, 18.75, 13.94], [0.98, 10.61, 14.03], [2.94, 14.17, 14.21], [2.94, 7.15, 15.07], [2.94, 9.58, 15.32], [2.94, 20.08, 15.32], [0.98, 12.78, 15.47], [0.98, 5.74, 15.62], [0.98, 17.09, 15.98], [0.98, 1.9, 16.28], [2.94, 18.33, 17.32], [2.94, 3.14, 17.62], [2.94, 14.49, 17.99], [2.94, 7.45, 18.13], [0.98, 0.15, 18.28], [0.98, 10.65, 18.29], [0.98, 13.08, 18.53], [0.98, 6.06, 19.39], [2.94, 9.62, 19.57], [2.94, 1.48, 19.66], [0.98, 17.18, 19.7], [2.94, 15.57, 20.44], [0.98, 2.76, 20.63], [0.98, 8.13, 20.95], [0.98, 13.86, 20.99], [2.94, 19.99, 21.46], [2.94, 5.36, 21.5], [2.94, 10.72, 21.83], [0.98, 18.28, 22.01], [2.94, 16.68, 22.76], [0.98, 12.01, 22.79], [0.98, 3.87, 22.88], [2.94, 7.43, 23.06], [2.94, 0.41, 23.92], [2.94, 2.84, 24.17], [2.94, 13.33, 24.17], [0.98, 6.03, 24.32], [0.98, 19.36, 24.47], [0.98, 10.35, 24.83], [0.98, 15.52, 25.13], [2.94, 11.59, 26.17], [2.94, 16.76, 26.47], [2.94, 7.75, 26.84], [2.94, 0.71, 26.98], [0.98, 13.78, 27.13], [0.98, 3.91, 27.14], [0.98, 6.34, 27.38], [0.98, 19.68, 28.24], [2.94, 2.87, 28.42], [2.94, 15.1, 28.51], [0.98, 10.43, 28.55], [2.95, 8.86, 29.3], [0.98, 16.35, 29.54], [0.98, 1.37, 29.8], [0.98, 7.13, 29.83], [2.95, 13.16, 30.22], [2.95, 18.95, 30.31], [2.95, 3.95, 30.7], [0.98, 11.41, 30.94], [2.95, 9.91, 31.64], [0.99, 5.32, 31.63], [0.99, 17.51, 31.75], [2.94, 0.67, 31.83], [2.95, 14.1, 32.51], [2.95, 16.47, 33.08], [2.96, 6.45, 33.1], [0.98, 19.65, 33.13], [0.98, 12.83, 33.33], [0.99, 3.32, 33.67], [2.95, 4.62, 34.85], [2.97, 2.53, 64.03], [1.01, 1.12, 62.83], [1.0, 5.85, 62.57], [2.96, 4.14, 61.44], [2.96, 19.1, 61.17], [1.0, 2.22, 60.45], [1.0, 7.05, 60.12], [2.96, 5.35, 58.99], [2.97, 20.31, 58.84], [1.01, 18.94, 57.59], [1.0, 2.92, 56.63], [2.97, 1.54, 55.38], [2.97, 6.35, 55.2], [1.01, 4.65, 54.1], [1.01, 19.69, 53.83], [2.96, 2.75, 53.04], [2.97, 7.62, 52.76], [1.01, 5.92, 51.66], [1.01, 0.54, 51.49], [2.97, 19.54, 50.24], [2.96, 3.52, 49.28], [1.0, 2.14, 48.03], [1.01, 6.95, 47.85], [2.97, 5.25, 46.75], [2.97, 20.3, 46.48], [1.0, 3.35, 45.69], [1.01, 18.4, 45.41], [2.97, 6.52, 44.31], [2.97, 1.15, 44.14], [1.01, 20.14, 42.89], [1.0, 4.12, 41.93], [2.97, 2.66, 40.76], [2.96, 7.5, 40.48], [1.0, 5.78, 39.4], [1.0, 0.45, 39.21], [2.96, 3.88, 38.44], [2.96, 18.93, 38.12], [1.0, 6.91, 36.87], [0.99, 1.63, 36.85], [2.95, 0.27, 35.63], [2.97, 12.71, 64.03], [1.01, 11.3, 62.83], [1.0, 16.03, 62.57], [2.96, 14.33, 61.44], [2.96, 8.91, 61.17], [1.0, 12.4, 60.45], [1.0, 17.23, 60.12], [2.96, 15.53, 58.99], [2.97, 10.13, 58.84], [1.01, 8.75, 57.59], [1.0, 13.1, 56.63], [2.97, 11.72, 55.38], [2.97, 16.53, 55.2], [1.01, 14.83, 54.1], [1.01, 9.51, 53.83], [2.96, 12.93, 53.04], [2.97, 17.8, 52.76], [1.01, 16.1, 51.66], [1.01, 10.73, 51.49], [2.97, 9.35, 50.24], [2.96, 13.7, 49.28], [1.0, 12.32, 48.03], [1.01, 17.13, 47.85], [2.97, 15.43, 46.75], [2.97, 10.11, 46.48], [1.0, 13.53, 45.69], [1.01, 8.22, 45.41], [2.97, 16.7, 44.31], [2.97, 11.33, 44.14], [1.01, 9.96, 42.89], [1.0, 14.3, 41.93], [2.97, 12.92, 40.69], [2.96, 17.62, 40.52], [1.0, 15.98, 39.33], [1.0, 10.56, 38.88], [2.96, 14.07, 38.33], [2.96, 8.69, 37.97], [1.0, 17.25, 36.93], [1.0, 11.62, 36.43], [2.96, 10.14, 35.35]], "relaxed_positions_A": [[1.0, 9.02, 7.65], [2.97, 10.3, 8.74], [2.94, 0.69, 9.17], [2.94, 14.18, 9.25], [1.01, 7.14, 9.3], [0.97, 17.4, 9.4], [0.98, 19.78, 9.97], [0.98, 12.88, 10.57], [2.93, 16.35, 10.67], [2.96, 8.15, 10.91], [0.98, 3.59, 10.82], [2.94, 2.07, 11.47], [0.99, 9.54, 11.73], [0.98, 14.91, 12.13], [0.98, 0.34, 12.28], [2.95, 6.34, 12.63], [2.94, 12.1, 12.67], [2.94, 17.48, 12.93], [0.98, 4.58, 13.15], [2.94, 3.06, 13.91], [0.98, 18.75, 13.94], [0.98, 10.61, 14.03], [2.94, 14.17, 14.21], [2.94, 7.15, 15.07], [2.94, 9.58, 15.32], [2.94, 20.08, 15.32], [0.98, 12.78, 15.47], [0.98, 5.74, 15.62], [0.98, 17.09, 15.98], [0.98, 1.9, 16.28], [2.94, 18.33, 17.32], [2.94, 3.14, 17.62], [2.94, 14.49, 17.99], [2.94, 7.45, 18.13], [0.98, 0.15, 18.28], [0.98, 10.65, 18.29], [0.98, 13.08, 18.53], [0.98, 6.06, 19.39], [2.94, 9.62, 19.57], [2.94, 1.48, 19.66], [0.98, 17.18, 19.7], [2.94, 15.57, 20.44], [0.98, 2.76, 20.63], [0.98, 8.13, 20.95], [0.98, 13.86, 20.99], [2.94, 19.99, 21.46], [2.94, 5.36, 21.5], [2.94, 10.72, 21.83], [0.98, 18.28, 22.01], [2.94, 16.68, 22.76], [0.98, 12.01, 22.79], [0.98, 3.87, 22.88], [2.94, 7.43, 23.06], [2.94, 0.41, 23.92], [2.94, 2.84, 24.17], [2.94, 13.33, 24.17], [0.98, 6.03, 24.32], [0.98, 19.36, 24.47], [0.98, 10.35, 24.83], [0.98, 15.52, 25.13], [2.94, 11.59, 26.17], [2.94, 16.76, 26.47], [2.94, 7.75, 26.84], [2.94, 0.71, 26.98], [0.98, 13.78, 27.13], [0.98, 3.91, 27.14], [0.98, 6.34, 27.38], [0.98, 19.68, 28.24], [2.94, 2.87, 28.42], [2.94, 15.1, 28.51], [0.98, 10.43, 28.55], [2.94, 8.86, 29.31], [0.98, 16.34, 29.54], [0.98, 1.37, 29.8], [0.98, 7.13, 29.84], [2.95, 13.17, 30.22], [2.95, 18.95, 30.31], [2.95, 3.97, 30.7], [0.98, 11.41, 30.95], [2.94, 9.91, 31.64], [0.99, 5.33, 31.64], [0.98, 17.49, 31.76], [2.95, 0.66, 31.84], [2.95, 14.09, 32.52], [2.95, 16.47, 33.08], [2.95, 6.47, 33.09], [0.98, 19.64, 33.12], [0.98, 12.82, 33.34], [0.99, 3.36, 33.68], [2.95, 4.66, 34.87], [2.96, 2.57, 64.01], [1.01, 1.15, 62.81], [1.0, 5.89, 62.55], [2.96, 4.18, 61.42], [2.96, 19.14, 61.15], [1.0, 2.26, 60.43], [1.0, 7.09, 60.1], [2.96, 5.39, 58.97], [2.97, 20.35, 58.82], [1.0, 18.97, 57.57], [1.0, 2.96, 56.61], [2.96, 1.58, 55.36], [2.96, 6.39, 55.18], [1.0, 4.69, 54.08], [1.0, 19.73, 53.81], [2.96, 2.79, 53.02], [2.97, 7.66, 52.74], [1.0, 5.96, 51.64], [1.0, 0.58, 51.47], [2.97, 19.58, 50.22], [2.96, 3.56, 49.26], [1.0, 2.18, 48.01], [1.0, 6.99, 47.83], [2.96, 5.29, 46.73], [2.96, 20.34, 46.46], [1.0, 3.39, 45.67], [1.0, 18.44, 45.39], [2.96, 6.56, 44.29], [2.97, 1.18, 44.11], [1.0, 20.18, 42.87], [1.0, 4.16, 41.91], [2.96, 2.68, 40.76], [2.96, 7.48, 40.46], [1.0, 5.76, 39.39], [1.0, 0.43, 39.22], [2.96, 3.86, 38.43], [2.96, 18.92, 38.11], [1.0, 6.91, 36.85], [0.99, 1.64, 36.88], [2.96, 0.27, 35.65], [2.96, 12.75, 64.01], [1.01, 11.34, 62.81], [1.0, 16.07, 62.55], [2.96, 14.37, 61.42], [2.96, 8.95, 61.15], [1.0, 12.44, 60.43], [1.0, 17.27, 60.1], [2.96, 15.57, 58.97], [2.97, 10.16, 58.82], [1.0, 8.79, 57.57], [1.0, 13.14, 56.61], [2.96, 11.76, 55.36], [2.96, 16.57, 55.18], [1.0, 14.87, 54.08], [1.0, 9.55, 53.81], [2.96, 12.97, 53.02], [2.97, 17.84, 52.74], [1.0, 16.14, 51.64], [1.0, 10.77, 51.47], [2.97, 9.39, 50.22], [2.96, 13.74, 49.26], [1.0, 12.36, 48.01], [1.0, 17.17, 47.83], [2.96, 15.47, 46.73], [2.96, 10.15, 46.46], [1.0, 13.57, 45.67], [1.0, 8.26, 45.39], [2.96, 16.74, 44.29], [2.97, 11.37, 44.11], [1.0, 9.99, 42.87], [1.0, 14.34, 41.91], [2.96, 12.94, 40.68], [2.96, 17.6, 40.5], [1.0, 15.96, 39.32], [1.0, 10.54, 38.89], [2.96, 14.06, 38.31], [2.96, 8.7, 37.98], [1.0, 17.27, 36.93], [1.0, 11.61, 36.47], [2.96, 10.12, 35.37]], "largest_force_eV_per_A": 0.037}, "notes_on_the_results": {"warnings": ["Alone, the slab of Bi₂In₄S₉ has states deep in its gap, as a face that isn't fully reconstructed does. Its bare levels, the dipole and the work may therefore be far from a real surface's, and so may the line-up where the crystals hardly bond.", "The comparison with measurements had no search of the whole zone, and took every spin–orbit shift from r²SCAN, so it doesn't test how the edges of Bi₂In₄S₉ and As₂Te₃ are found here."]}, "run_times": ["structure search with the learned potential PET-MAD and D3 (170 atoms): 408 s on 16 vCPUs (AMD EPYC).", "r²SCAN+rVV10 potentials and edges of a bulk crystal in our DFT code, 2 runs (10 to 30 atoms): 6 to 28 s each on 16 vCPUs (AMD EPYC).", "HSE06 band edges of a bulk crystal in our DFT code (30 atoms): 12 s on 60 vCPUs (AMD EPYC).", "HSE06 band edges of a bulk crystal in our DFT code (10 atoms): 19 s on 16 vCPUs (AMD EPYC).", "r²SCAN+rVV10 relaxation of a slab in our DFT code, 3 runs (80 to 170 atoms): 204 to 974 s each on 16 vCPUs (Intel Xeon).", "r²SCAN+rVV10 single point of a slab in our DFT code (170 atoms): 231 s on 60 vCPUs (Intel Xeon).", "r²SCAN+rVV10 single point of a slab in our DFT code, 2 runs (80 to 90 atoms): 176 to 220 s each on 16 vCPUs (Intel Xeon).", "HSE06 band edges of Bi₂In₄S₉, at listed points and over the zone, in our DFT code (30 atoms): 33 s on 16 vCPUs (AMD EPYC).", "HSE06 band edges of Bi₂In₄S₉ over the zone, without and with spin–orbit coupling, each started from r²SCAN, in our DFT code (30 atoms): 1,197 s on 16 vCPUs (Intel Xeon).", "HSE06 band edges of As₂Te₃, at listed points and over the zone, in our DFT code (10 atoms): 22 s on 16 vCPUs (AMD EPYC).", "HSE06 band edges of As₂Te₃ over the zone, without and with spin–orbit coupling, each started from r²SCAN, in our DFT code (10 atoms): 510 s on 16 vCPUs (Intel Xeon)."]}